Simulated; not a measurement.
{"series": "Selective deposition: MoO₂Cl₂ [dichlorodioxomolybdenum] on a layer of each inhibitor on bare Cu(111)", "what_changes": "the inhibitor", "about": "These values are gathered from the members' own records, and the series may have further members that aren't given here. A pair of members is compared in the methods that have both. The methods disagree on it if two put it in opposite orders, each by more than any stated margin, and it's otherwise too close to tell if one is within that margin. Signs are counted likewise. A percentage is null where the mean size is within the margin. Agreement between methods doesn't show that they're right.", "quantities": [{"quantity": "the whole precursor's adsorption energy on the full layer, in eV", "methods_and_checks": ["Plane-wave PAW DFT on slabs in the DFT code. Learned potentials proposed the structures, r²SCAN+rVV10 converged them, and any other method is a single point on those. Energies have no zero-point terms. Each member has the fastest of its searched reactions, by transition-state theory at 250 °C and 10 Pa, so the sort can change along the series. A product can fall back until its by-product leaves, or until a further step uses it up, which is assumed to take a second. An H atom that splits off an arriving molecule on a metal is assumed not to return. The layer is one packing in a small periodic cell, on an ideal slab, and a missing molecule repeats in every cell. A real layer has a range of gaps, and boundaries and dirt, and can spread aside to make room. A co-reactant can also change it, as by hydrolysing a silane's remaining ligands. So these numbers don't say whether a real film grows. No barrier in a layer has been checked against a measurement. Forty cases on layers were searched again, from another seed and with twice the effort. In r²SCAN+rVV10, 76 bound states moved by 0.06 eV on average (5% of the binding), and three were lower by 0.2 to 0.9 eV. 126 reactions' tops moved by 0.15 eV (13% of their mean distance from the gas's level): 12 were lower by 0.2 to 1.3 eV, and 14 higher by 0.2 to 1.0. So the fastest rate at 250 °C moved over a hundredfold on 17 of 75 faces. Both searches share their potentials and their rules for sites, and can miss the same path. These are calculated steps on ideal slabs, and no forecast of whether or where a film grows, even where the methods agree. A rule that we built on such steps called 22 of 50 published cases of selective deposition rightly (44%), where always saying “no selectivity” gets 25."], "members": [{"member": "AcOH [acetic acid]", "r²SCAN+rVV10": -0.54, "rev-vdW-DF2": -0.44, "optB88-vdW": -0.57}, {"member": "BuPO₃H₂ [butylphosphonic acid]", "r²SCAN+rVV10": -0.38, "rev-vdW-DF2": -0.3, "optB88-vdW": -0.42}, {"member": "BuSH [butanethiol]", "r²SCAN+rVV10": -0.55, "rev-vdW-DF2": -0.5, "optB88-vdW": -0.64}, {"member": "EtOH [ethanol]", "r²SCAN+rVV10": -2.03, "rev-vdW-DF2": -1.38, "optB88-vdW": -1.58}, {"member": "Hacac [acetylacetone (enol)]", "note": "It's held by a transfer of charge, with no bond, and so this depends on its coverage.", "r²SCAN+rVV10": -0.73, "rev-vdW-DF2": -0.56, "optB88-vdW": -0.72}, {"member": "aniline", "r²SCAN+rVV10": -0.36, "rev-vdW-DF2": -0.33, "optB88-vdW": -0.46}, {"member": "hexyne [3-hexyne]", "note": "No sound bound state of the whole precursor was found."}, {"member": "pyridine", "note": "It's held by a transfer of charge, with no bond, and so this depends on its coverage.", "r²SCAN+rVV10": -1.24, "rev-vdW-DF2": -1.04, "optB88-vdW": -1.23}], "agreement": {"margin": 0.1, "all methods": {"on_each_member's_sign": {"agree": 7, "disagree": 0}, "on_each_pair's_order": {"agree": 18, "disagree": 0, "too_close_to_tell": 3}}, "rev-vdW-DF2 against r²SCAN+rVV10": {"on_each_member's_sign": {"agree": 7, "disagree": 0}, "on_each_pair's_order": {"agree": 18, "disagree": 0, "too_close_to_tell": 3}, "mean_difference": 0.183, "mean_absolute_difference_as_percent_of_the_mean_size": 22.0, "mean_absolute_difference_in_changes_between_members_as_percent_of_their_mean_size": 32.5}, "optB88-vdW against r²SCAN+rVV10": {"on_each_member's_sign": {"agree": 7, "disagree": 0}, "on_each_pair's_order": {"agree": 18, "disagree": 0, "too_close_to_tell": 3}, "mean_difference": 0.03, "mean_absolute_difference_as_percent_of_the_mean_size": 12.5, "mean_absolute_difference_in_changes_between_members_as_percent_of_their_mean_size": 27.5}}}, {"quantity": "the energy of the fastest reaction's top on the full layer, from the reactants, in eV", "methods_and_checks": ["Plane-wave PAW DFT on slabs in the DFT code. Learned potentials proposed the structures, r²SCAN+rVV10 converged them, and any other method is a single point on those. Energies have no zero-point terms. Each member has the fastest of its searched reactions, by transition-state theory at 250 °C and 10 Pa, so the sort can change along the series. A product can fall back until its by-product leaves, or until a further step uses it up, which is assumed to take a second. An H atom that splits off an arriving molecule on a metal is assumed not to return. The layer is one packing in a small periodic cell, on an ideal slab, and a missing molecule repeats in every cell. A real layer has a range of gaps, and boundaries and dirt, and can spread aside to make room. A co-reactant can also change it, as by hydrolysing a silane's remaining ligands. So these numbers don't say whether a real film grows. No barrier in a layer has been checked against a measurement. Forty cases on layers were searched again, from another seed and with twice the effort. In r²SCAN+rVV10, 76 bound states moved by 0.06 eV on average (5% of the binding), and three were lower by 0.2 to 0.9 eV. 126 reactions' tops moved by 0.15 eV (13% of their mean distance from the gas's level): 12 were lower by 0.2 to 1.3 eV, and 14 higher by 0.2 to 1.0. So the fastest rate at 250 °C moved over a hundredfold on 17 of 75 faces. Both searches share their potentials and their rules for sites, and can miss the same path. These are calculated steps on ideal slabs, and no forecast of whether or where a film grows, even where the methods agree. A rule that we built on such steps called 22 of 50 published cases of selective deposition rightly (44%), where always saying “no selectivity” gets 25."], "members": [{"member": "AcOH [acetic acid]", "note": "MoO₂Cl₂ → MoO₂Cl* + Cl*. Its top is a constrained structure, and no saddle. Somewhere on its path inhibitors have moved across the face, with no barrier calculated for that.", "r²SCAN+rVV10": -0.05, "rev-vdW-DF2": 0.23, "optB88-vdW": 0.02}, {"member": "BuPO₃H₂ [butylphosphonic acid]", "note": "[C₄H₁₀O₃P]* + MoO₂Cl₂ → Cl* + [C₄H₁₀O₃P]MoO₂Cl*, where the inhibitor's group is in square brackets. Its top is a constrained structure, and no saddle. Somewhere on its path other bonds changed too, or an inhibitor was pushed up.", "r²SCAN+rVV10": 0.7, "rev-vdW-DF2": 1.39, "optB88-vdW": 1.25}, {"member": "BuSH [butanethiol]", "note": "[C₄H₉S]* + MoO₂Cl₂ → Cl* + [C₄H₉S]MoO₂Cl, where the inhibitor's group is in square brackets. Its top is a constrained structure, and no saddle.", "rev-vdW-DF2": 1.79, "optB88-vdW": 1.68}, {"member": "EtOH [ethanol]", "note": "[C₂H₅O]* + MoO₂Cl₂ → Cl* + [C₂H₅O]MoO₂Cl, where the inhibitor's group is in square brackets.", "r²SCAN+rVV10": -1.32, "rev-vdW-DF2": -0.76, "optB88-vdW": -0.95}, {"member": "Hacac [acetylacetone (enol)]", "note": "MoO₂Cl₂ → MoO₂Cl* + Cl*. Its top is a constrained structure, and no saddle. Somewhere on its path inhibitors have moved across the face, with no barrier calculated for that.", "r²SCAN+rVV10": -0.66, "rev-vdW-DF2": -0.44, "optB88-vdW": -0.62}, {"member": "hexyne [3-hexyne]", "note": "MoO₂Cl₂ → MoO₂Cl* + Cl*. Its top is a constrained structure, and no saddle.", "r²SCAN+rVV10": -1.44, "rev-vdW-DF2": -0.94, "optB88-vdW": -1.17}, {"member": "pyridine", "note": "MoO₂Cl₂ → MoO₂Cl* + Cl*. Somewhere on its path inhibitors have moved across the face, with no barrier calculated for that.", "r²SCAN+rVV10": 0.39, "rev-vdW-DF2": 0.77, "optB88-vdW": 0.63}]}, {"quantity": "the whole precursor's adsorption energy on the layer with one molecule missing, in eV", "methods_and_checks": ["Plane-wave PAW DFT on slabs in the DFT code. Learned potentials proposed the structures, r²SCAN+rVV10 converged them, and any other method is a single point on those. Energies have no zero-point terms. Each member has the fastest of its searched reactions, by transition-state theory at 250 °C and 10 Pa, so the sort can change along the series. A product can fall back until its by-product leaves, or until a further step uses it up, which is assumed to take a second. An H atom that splits off an arriving molecule on a metal is assumed not to return. The layer is one packing in a small periodic cell, on an ideal slab, and a missing molecule repeats in every cell. A real layer has a range of gaps, and boundaries and dirt, and can spread aside to make room. A co-reactant can also change it, as by hydrolysing a silane's remaining ligands. So these numbers don't say whether a real film grows. No barrier in a layer has been checked against a measurement. Forty cases on layers were searched again, from another seed and with twice the effort. In r²SCAN+rVV10, 76 bound states moved by 0.06 eV on average (5% of the binding), and three were lower by 0.2 to 0.9 eV. 126 reactions' tops moved by 0.15 eV (13% of their mean distance from the gas's level): 12 were lower by 0.2 to 1.3 eV, and 14 higher by 0.2 to 1.0. So the fastest rate at 250 °C moved over a hundredfold on 17 of 75 faces. Both searches share their potentials and their rules for sites, and can miss the same path. These are calculated steps on ideal slabs, and no forecast of whether or where a film grows, even where the methods agree. A rule that we built on such steps called 22 of 50 published cases of selective deposition rightly (44%), where always saying “no selectivity” gets 25."], "members": [{"member": "AcOH [acetic acid]", "r²SCAN+rVV10": -1.79, "rev-vdW-DF2": -0.93, "optB88-vdW": -1.18}, {"member": "BuPO₃H₂ [butylphosphonic acid]", "r²SCAN+rVV10": -0.55, "rev-vdW-DF2": -0.36, "optB88-vdW": -0.53}, {"member": "BuSH [butanethiol]", "r²SCAN+rVV10": -1.29, "rev-vdW-DF2": -0.79, "optB88-vdW": -0.95}, {"member": "EtOH [ethanol]", "r²SCAN+rVV10": -1.88, "rev-vdW-DF2": -1.25, "optB88-vdW": -1.4}, {"member": "Hacac [acetylacetone (enol)]", "r²SCAN+rVV10": -1.96, "rev-vdW-DF2": -1.35, "optB88-vdW": -1.5}, {"member": "aniline", "note": "It binds more strongly beyond a barrier to its entry.", "r²SCAN+rVV10": -0.39, "rev-vdW-DF2": -0.32, "optB88-vdW": -0.45}, {"member": "hexyne [3-hexyne]", "r²SCAN+rVV10": -1.71, "rev-vdW-DF2": -1.18}, {"member": "pyridine", "r²SCAN+rVV10": -1.65, "rev-vdW-DF2": -1.09, "optB88-vdW": -1.28}]}, {"quantity": "the energy of the fastest reaction's top on the layer with one molecule missing, from the reactants, in eV", "methods_and_checks": ["Plane-wave PAW DFT on slabs in the DFT code. Learned potentials proposed the structures, r²SCAN+rVV10 converged them, and any other method is a single point on those. Energies have no zero-point terms. Each member has the fastest of its searched reactions, by transition-state theory at 250 °C and 10 Pa, so the sort can change along the series. A product can fall back until its by-product leaves, or until a further step uses it up, which is assumed to take a second. An H atom that splits off an arriving molecule on a metal is assumed not to return. The layer is one packing in a small periodic cell, on an ideal slab, and a missing molecule repeats in every cell. A real layer has a range of gaps, and boundaries and dirt, and can spread aside to make room. A co-reactant can also change it, as by hydrolysing a silane's remaining ligands. So these numbers don't say whether a real film grows. No barrier in a layer has been checked against a measurement. Forty cases on layers were searched again, from another seed and with twice the effort. In r²SCAN+rVV10, 76 bound states moved by 0.06 eV on average (5% of the binding), and three were lower by 0.2 to 0.9 eV. 126 reactions' tops moved by 0.15 eV (13% of their mean distance from the gas's level): 12 were lower by 0.2 to 1.3 eV, and 14 higher by 0.2 to 1.0. So the fastest rate at 250 °C moved over a hundredfold on 17 of 75 faces. Both searches share their potentials and their rules for sites, and can miss the same path. These are calculated steps on ideal slabs, and no forecast of whether or where a film grows, even where the methods agree. A rule that we built on such steps called 22 of 50 published cases of selective deposition rightly (44%), where always saying “no selectivity” gets 25."], "members": [{"member": "AcOH [acetic acid]", "note": "MoO₂Cl₂ → MoO₂Cl* + Cl*. Its top is a constrained structure, and no saddle. Somewhere on its path inhibitors have moved across the face, with no barrier calculated for that.", "r²SCAN+rVV10": -0.99, "rev-vdW-DF2": -0.1, "optB88-vdW": -0.27}, {"member": "BuPO₃H₂ [butylphosphonic acid]", "note": "[C₄H₁₀O₃P]* + MoO₂Cl₂ → Cl* + [C₄H₁₀O₃P]MoO₂Cl*, where the inhibitor's group is in square brackets. Its top is a constrained structure, and no saddle.", "r²SCAN+rVV10": -0.14, "rev-vdW-DF2": 0.24, "optB88-vdW": -0.06}, {"member": "BuSH [butanethiol]", "note": "[C₄H₉S]* + MoO₂Cl₂ → Cl* + [C₄H₉S]MoO₂Cl, where the inhibitor's group is in square brackets. Its top is a constrained structure, and no saddle.", "r²SCAN+rVV10": -0.72, "rev-vdW-DF2": -0.42, "optB88-vdW": -0.68}, {"member": "EtOH [ethanol]", "note": "MoO₂Cl₂ → MoO₂Cl* + Cl*. Somewhere on its path inhibitors have moved across the face, with no barrier calculated for that.", "r²SCAN+rVV10": -1.66, "rev-vdW-DF2": -1.09, "optB88-vdW": -1.26}, {"member": "Hacac [acetylacetone (enol)]", "note": "MoO₂Cl₂ → its products* (Mo–Cl parted). It's taken to have no barrier, which DFT didn't test."}, {"member": "aniline", "note": "[C₆H₆N]* + MoO₂Cl₂ → Cl* + [C₆H₆N]MoO₂Cl, where the inhibitor's group is in square brackets. Its top is a constrained structure, and no saddle.", "r²SCAN+rVV10": 0.02, "rev-vdW-DF2": 0.26, "optB88-vdW": 0.08}, {"member": "hexyne [3-hexyne]", "note": "MoO₂Cl₂ → MoO₂Cl* + Cl*. Its top is a constrained structure, and no saddle. Somewhere on its path inhibitors have moved across the face, with no barrier calculated for that.", "r²SCAN+rVV10": -1.91, "optB88-vdW": -1.48}, {"member": "pyridine", "note": "MoO₂Cl₂ → MoO₂Cl* + Cl*. Somewhere on its path inhibitors have moved across the face, with no barrier calculated for that.", "r²SCAN+rVV10": -1.36, "rev-vdW-DF2": -0.73, "optB88-vdW": -0.88}]}]}